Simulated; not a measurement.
{"title": "Ordered monolayers of R–SH (R = 1H,1H,2H,2H-perfluorodecyl) on bare GaN(10-10)", "method": "Plane-wave PAW DFT in VASP 6.6.1, at 0 K with no vibrations. rev-vdW-DF2 relaxed the structures, and r²SCAN+rVV10, optB88-vdW and BEEF-vdW are single points on those. The three vdW-DFs use VASP's recommended PAW datasets at 500 eV, and r²SCAN+rVV10 harder ones at 600 eV. The single points have real-space projectors, a dipole correction and on a metal a finer mesh of k-points than the relaxations. Smearing is Gaussian, of 0.15 eV on a metal and otherwise 0.03, and energies are extrapolated to none. At each density, rigid molecules with extended chains were packed from random starts, the learned potential PET-MAD-S with D3 relaxed and varied the best of those, and DFT relaxed the lowest few. The free molecule is the lowest of up to four conformers, with its chain extended. A second search on the potential began from the lowest arrangements of the heads and their protons that it had found with ethyl tails.", "known_errors": "This kind of calculation missed our marks against measured monolayers, each of which was compared at its measured density, or else at the one with the lowest energy per molecule. For 33 layers the change of work function was off by 0.5 to 0.6 eV (69 to 87%, by the functional), mostly too negative, which is about as poor as guessing one value. Only 8 of those were measured from a clean face, and there rev-vdW-DF2 was off by 0.4 eV (56%). The tilts of 22 were off by 23° (109%), mostly too large. The thicknesses of 13 were off by 18%, and the densities of 18 by 19%, both mostly too small. The energies are unchecked. A second, harder search of 55 random layers found a packing over 0.1 eV lower for 3 of them, by up to 0.3 eV (16%). It moved their changes of work function, which depend strongly on the packing, by about 0.14 eV (12%) on average, and by up to 1.6 eV. Finer k-points moved 16 layers' energies by at most 0.02 eV (0.3% on average). The layer is a perfect crystal with at most three molecules in its cell, on a flat face. So small a cell can space the heads unevenly, which overstates a layer's crowding. A real layer has disordered chains, domains and pinholes, and may rebuild the face, as thiolates do on Cu, Ag and Au by binding adatoms. The search started from the stated form of the head, with acidic protons free to move, so another form may be lower. No barrier to forming the layer, or to its falling apart, was calculated. The energies leave out the entropy that a gas loses on binding, and any solvent, so they don't by themselves say which density forms. ", "face": {"name": "bare GaN(10-10)", "made": "The slab was cut from the bulk crystal, with 4 bilayers and a bare, relaxed back. The lowest 2 are held. It keeps the lattice constants of r²SCAN+rVV10, and was relaxed again in each layer's own cell."}, "molecule": {"formula": "C₁₀H₅F₁₇S", "smiles": "SCCC(F)(F)C(F)(F)C(F)(F)C(F)(F)C(F)(F)C(F)(F)C(F)(F)C(F)(F)F", "R": "1H,1H,2H,2H-perfluorodecyl"}, "equation": "R–SH → RS* + H*", "notation": "* marks what is on the face, and a negative energy is downhill from the clean face and the gas. The H* is on one of the face's anions. A tilt is from the face's normal, and the thickness runs from the clean face's highest atom to each molecule's highest, both other than H, and is averaged over the cell's molecules. The change of work function is that of the vacuum level over the face, against that under the slab. It leaves out band bending.", "layers": [{"molecules_per_nm²": 3.04, "area_per_molecule_Å²": 32.9, "molecules_in_the_cell": 1, "k_points": "3×3", "energy_of_the_equation_per_molecule_eV": {"rev-vdW-DF2": -3.38, "r²SCAN+rVV10": -3.72, "optB88-vdW": -3.94, "BEEF-vdW": -3.39}, "energy_per_area_in_rev-vdW-DF2_eV_per_nm²": -10.3, "change_of_work_function_eV": {"rev-vdW-DF2": 0.16, "r²SCAN+rVV10": 0.21, "optB88-vdW": 0.18, "BEEF-vdW": 0.27}, "tilt_of_each_tail_degrees": [42], "thickness_Å": 12.6, "gauche_bonds_within_the_cell's_tails": 0, "each_molecule's_bonds_to_the_face_Å": ["S–Ga 2.46, S–Ga 2.53"], "packings_relaxed_with_the_potential": 217, "DFT's_other_packings_above_it_eV_per_molecule": [0.05, 0.05]}, {"molecules_per_nm²": 2.43, "area_per_molecule_Å²": 41.1, "molecules_in_the_cell": 2, "k_points": "2×2", "energy_of_the_equation_per_molecule_eV": {"rev-vdW-DF2": -3.39, "r²SCAN+rVV10": -3.74, "optB88-vdW": -3.92, "BEEF-vdW": -3.36}, "energy_per_area_in_rev-vdW-DF2_eV_per_nm²": -8.3, "change_of_work_function_eV": {"rev-vdW-DF2": 0.2, "r²SCAN+rVV10": 0.26, "optB88-vdW": 0.21, "BEEF-vdW": 0.29}, "tilt_of_each_tail_degrees": [53, 54], "thickness_Å": 10.7, "gauche_bonds_within_the_cell's_tails": 0, "each_molecule's_bonds_to_the_face_Å": ["S–Ga 2.46, S–Ga 2.53", "S–Ga 2.27"], "packings_relaxed_with_the_potential": 440, "DFT's_other_packings_above_it_eV_per_molecule": [0.04, 0.06, 0.18]}, {"molecules_per_nm²": 2.03, "area_per_molecule_Å²": 49.3, "molecules_in_the_cell": 1, "k_points": "2×3", "energy_of_the_equation_per_molecule_eV": {"rev-vdW-DF2": -3.41, "r²SCAN+rVV10": -3.85, "optB88-vdW": -3.96, "BEEF-vdW": -3.25}, "energy_per_area_in_rev-vdW-DF2_eV_per_nm²": -6.9, "change_of_work_function_eV": {"rev-vdW-DF2": 0.15, "r²SCAN+rVV10": 0.21, "optB88-vdW": 0.16, "BEEF-vdW": 0.23}, "tilt_of_each_tail_degrees": [63], "thickness_Å": 9.1, "gauche_bonds_within_the_cell's_tails": 0, "each_molecule's_bonds_to_the_face_Å": ["S–Ga 2.25"], "packings_relaxed_with_the_potential": 231, "DFT's_other_packings_above_it_eV_per_molecule": [0.0, 0.15]}], "between_the_densities": {"molecules_per_nm²_with_the_lowest_energy_per_molecule": {"rev-vdW-DF2": 2.03, "r²SCAN+rVV10": 2.03, "optB88-vdW": 2.03, "BEEF-vdW": 3.04}, "one_density_is_within_0.05_eV_of_the_lowest_in_every_method": false, "energy_of_each_added_molecule_eV": {"from 2.03 to 2.43 per nm²": {"rev-vdW-DF2": -3.3, "r²SCAN+rVV10": -3.2, "optB88-vdW": -3.7, "BEEF-vdW": -3.9}, "from 2.43 to 3.04 per nm²": {"rev-vdW-DF2": -3.4, "r²SCAN+rVV10": -3.6, "optB88-vdW": -4.0, "BEEF-vdW": -3.5}}, "note": "An added molecule's energy is a small difference between two layers, which magnifies their errors several times."}, "structure_of_one_layer": {"molecules_per_nm²": 3.04, "cell_Å": [[0.323, 6.063, 0.0], [-5.261, 3.032, 0.0], [0.0, 0.0, 42.0]], "atoms_Å": ["Ga -1.15 5.45 1.25 held", "N -2.00 7.02 1.00 held", "Ga -1.23 2.26 1.80 held", "N -2.16 3.97 1.88 held", "Ga -0.01 0.02 3.78 held", "N -0.94 1.72 3.73 held", "Ga -5.10 6.06 4.62 held", "N -0.77 4.75 4.65 held", "Ga -3.87 3.79 6.52", "N -4.79 5.51 6.49", "Ga -3.70 6.81 7.46", "N -4.64 8.52 7.43", "Ga -2.52 4.53 9.34", "N -3.40 6.27 9.42", "Ga -2.61 1.66 10.17", "N -3.59 3.25 10.23", "Ga -3.94 3.93 1.25 held", "N -4.80 5.51 1.00 held", "Ga -3.70 6.81 1.80 held", "N -4.62 8.52 1.88 held", "Ga -2.48 4.57 3.78 held", "N -3.40 6.27 3.73 held", "Ga -2.31 7.58 4.62 held", "N -3.56 3.23 4.65 held", "Ga -1.08 5.32 6.51", "N -2.02 7.02 6.49", "Ga -1.24 2.29 7.38", "N -2.17 4.02 7.45", "Ga -4.88 9.10 9.28", "N -0.93 1.69 9.17", "Ga 0.09 2.97 10.21", "N -0.75 4.73 10.18", "S -0.99 1.83 12.10", "C -1.74 3.08 13.22", "C -3.02 2.52 13.85", "C -3.48 3.42 14.99", "F -3.72 4.71 14.52", "F -2.48 3.52 15.94", "C -4.77 2.91 15.70", "F -4.58 1.59 16.01", "F -5.80 2.98 14.79", "C -5.19 3.68 17.00", "F -4.19 3.56 17.91", "F -5.35 5.00 16.67", "C -6.52 3.16 17.67", "F -6.39 1.83 17.92", "F -7.54 3.35 16.78", "C -6.89 3.89 19.01", "F -5.88 3.70 19.90", "F -7.01 5.23 18.75", "C -8.23 3.39 19.67", "F -9.26 3.60 18.80", "F -8.12 2.05 19.92", "C -8.59 4.10 21.02", "F -8.74 5.44 20.80", "F -7.59 3.91 21.92", "C -9.91 3.59 21.69", "F -9.81 2.30 22.06", "F -10.14 4.34 22.80", "F -10.97 3.73 20.86", "H -1.98 3.99 12.64", "H -0.99 3.32 13.98", "H -2.84 1.52 14.27", "H -3.82 2.47 13.09", "H -0.89 5.07 11.15"]}, "run_times": ["rev-vdW-DF2 relaxation of a molecule in VASP, with the learned potential PET-MAD-S choosing the steps, 2 runs (33 atoms): 560 to 885 s each on 32 vCPUs (AMD EPYC).", "single points of a molecule in VASP, in rev-vdW-DF2, optB88-vdW, BEEF-vdW (33 atoms): 979 s on 32 vCPUs (AMD EPYC).", "single points of a molecule in VASP, in r²SCAN+rVV10 (33 atoms): 434 s on 32 vCPUs (AMD EPYC).", "search over packings with the learned potential PET-MAD-S and D3, 12 runs (41 to 81 atoms): 218 to 668 s each on 16 vCPUs (AMD EPYC).", "rev-vdW-DF2 relaxation in VASP, with the learned potential PET-MAD-S choosing the steps, 12 runs (65 to 146 atoms): 337 to 3,439 s each on 32 vCPUs (AMD EPYC, Intel Xeon).", "rev-vdW-DF2 relaxation in VASP, with the learned potential PET-MAD-S choosing the steps, 5 runs (32 to 48 atoms): 454 to 639 s each on 16 vCPUs (AMD EPYC).", "single points in VASP, in rev-vdW-DF2, optB88-vdW, BEEF-vdW, 4 runs (65 to 146 atoms): 538 to 3,400 s each on 32 vCPUs (AMD EPYC, Intel Xeon).", "single points in VASP, in r²SCAN+rVV10, 6 runs (32 to 146 atoms): 964 to 10,261 s each on 32 vCPUs (AMD EPYC, Intel Xeon).", "single points in VASP, in rev-vdW-DF2, with spin, 3 runs (65 to 146 atoms): 460 to 1,079 s each on 32 vCPUs (AMD EPYC).", "single points in VASP, in rev-vdW-DF2, optB88-vdW, BEEF-vdW, 2 runs (32 to 48 atoms): 1,254 to 1,354 s each on 16 vCPUs (AMD EPYC).", "search over packings with the learned potential PET-MAD-S and D3, 6 runs (98 to 146 atoms): 506 to 1,726 s each on 32 vCPUs (AMD EPYC, Intel Xeon)."]}